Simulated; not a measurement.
{"material": "P3₁21 GaPO₄(0001) on R-3 NaBiO₃(0001)", "family": "junctions of semiconductors and insulators", "design": {"substrate": "NaBiO3", "film": "GaPO4", "fit": 1}, "method": "One abrupt interface between two stoichiometric slabs in vacuum, at 0 K, with the film strained to the substrate. Indices are on the axes of each space group's standard setting. Each crystal was relaxed beforehand in r²SCAN+rVV10 in VASP. The learned potential PET-MAD ranked its faces and endings, and with D3 chose the arrangement, and but for magnetic metals and some other magnets set the film's thinning and inner displacements and each slab's far face, which DFT holds as they are. r²SCAN+rVV10 in our DFT code (PAW, 480 eV, dipole correction) relaxed up to 6 Å on each side of the interface, and the same atoms of each slab alone, for up to three pairs of endings. The values are those of the pair with the highest work of separation less the cost of its two cuts, which is the potential's less what the bare slabs gain in DFT. Band edges are those of the unstrained bulk crystals in HSE06, plus any spin–orbit shift from r²SCAN in VASP, lined up by the atoms' potentials in each slab's middle, and followed to the interface along any field there.", "check_against_measurements": {"summary": "The valence offsets were compared with published measurements on 103 pairs, whatever face was measured, and the conduction offsets on 40, many of them derived from measured gaps. They were 0.91 and 0.93 eV off (root mean square). Half of the valence offsets were within 0.38 eV, but 19 missed by over 1 eV, and the worst by 3.9 eV. Sorted afterwards, those with a face that is said to be made neutral by a partly filled plane, or with a warning of a field, did no better than predicting no change, and those with a gap of over 6 eV were about 1.2 eV off. The work and the dipole are unchecked. About a fifth of the library was added after this comparison: most of its magnets, ordered alloys and semimetals, every crystal of over 24 atoms, and those with Pr, Nd or a noble gas.", "properties": {"valence offset": {"bar": "missed, with a mean error in a change of 0.92 eV, against a bar of 0.35 and 1.76 for predicting no change", "least_change_taken_as_resolved": "0.95 eV"}, "conduction offset": {"bar": "missed, with a mean error in a change of 0.70 eV, against a bar of 0.35 and 1.42 for predicting no change", "least_change_taken_as_resolved": "0.95 eV"}}}, "known_limit": "Our DFT code often warns that a k-mesh, which is shifted off Γ, lacks the crystal's symmetry. For 107 bulk crystals with that warning, the HSE06 gaps were within 0.1 eV of VASP's. Its effect on the slabs is untested.", "warnings": ["Nothing tests how far the two crystals would react in time, or whether this interface could be grown. Other faces, endings or oxygen contents can give very different values."], "caution": "Some of these results are doubtful; see the notes after them.", "substrate": {"formula": "NaBiO3", "space_group": "R-3", "lattice_lengths_A": [5.579, 5.579, 15.631], "face": "(0001)", "cells_in_the_ending": 1, "outer_planes_before_relaxing": "Na, O₃ at 1.0 Å, Bi at 2.0 Å, Bi at 2.4 Å", "on_the_relaxed_bare_face": "each element's outermost atom lies at a depth of 0.0 Å for Na, 0.7 Å for O and 1.8 Å for Bi", "hse06_gap_eV": 2.64, "r2scan_rvv10_gap_without_spin_orbit_coupling_eV": 1.68, "spin_orbit_coupling_included": true, "bare_ionisation_energy_eV": 6.86, "bare_electron_affinity_eV": 4.23}, "film": {"formula": "GaPO4", "space_group": "P3_121", "lattice_lengths_A": [4.842, 4.842, 11.032], "face": "(0001)", "cells_in_the_ending": 2, "outer_planes_before_relaxing": "Ga, O₂ at 0.6 Å, O₂ at 1.4 Å, P₂ at 1.8 Å", "on_the_relaxed_bare_face": "each element's outermost atom lies at a depth of 0.0 Å for O, 0.5 Å for Ga and 1.2 Å for P", "note": "The lattice lengths are the unstrained crystal's, and the bare levels the strained film's.", "hse06_gap_eV": 6.71, "r2scan_rvv10_gap_without_spin_orbit_coupling_eV": 5.38, "spin_orbit_coupling_included": true, "bare_ionisation_energy_eV": 9.04, "bare_electron_affinity_eV": 2.33}, "fit": "4 cells of GaPO₄(0001) on 3 of NaBiO₃(0001), with [1-210] along [10-10], in 80.9 Å² and 264 atoms; the film is strained by −0.2% and −0.2% in the plane and +0.6% along its normal", "values": {"valence_offset_eV": 0.55, "conduction_offset_eV": 4.62, "work_of_separation_J_per_m2": 0.94, "shortest_distance_across_A": 1.84, "interface_dipole_eV": 2.72, "alignment": "staggered (type II), with the lower conduction edge in NaBiO₃ and the higher valence edge in GaPO₄"}, "standard_errors": {}, "definitions": {"valence_offset_eV": "The film's valence edge less the substrate's.", "conduction_offset_eV": "The film's conduction edge less the substrate's.", "work_of_separation_J_per_m2": "The energy to part the interface into two relaxed slabs, with the film still strained.", "shortest_distance_across_A": "The shortest distance between an atom of the substrate and one of the film.", "interface_dipole_eV": "How far joining raises the film's levels against the substrate's, from where a common vacuum level puts them."}, "search": ["the learned potential PET-MAD, with D3's dispersion, relaxed 32 placings, and has a work of separation of 1.12 J/m² for this one", "NaBiO₃ ends, before relaxing and in one cell of its face, in Na, O₃ at 1.0 Å, Bi at 2.0 Å, Bi at 2.4 Å", "GaPO₄(0001) is made neutral by a partly filled outer plane, and ends, before relaxing and in 2 cells of its face, in Ga, O₂ at 0.6 Å, O₂ at 1.4 Å, P₂ at 1.8 Å", "GaPO₄ is chiral, and the search may have laid it in either hand"], "other_endings": [], "bonding": "shortest distance across 1.84 Å (Ga–O, the film's atom first); contacts within 1.17 times their covalent radii and 0.7 Å of both atoms' shortest: Ga–O 3.7 per nm² at 1.84–1.96 Å, O–Na 13.6 per nm² at 2.13–2.64 Å, P–Na 2.5 per nm² at 2.84–2.88 Å", "structure": {"cell_A": [[0.0, 9.663, 0.0], [-8.369, -4.832, 0.0], [0.0, 0.0, 56.0]], "symbols": "Na O O O Bi Bi O O O Na Na O O O Bi Bi O O O Na Na O O O Bi Bi O O O Na Na O O O Bi Bi O O O Na Na O O O Bi Bi O O O Na Na O O O Bi Bi O O O Na Na O O O Bi Bi O O O Na Na O O O Bi Bi O O O Na Na O O O Bi Bi O O O Na Na O O O Bi Bi O O O Na Na O O O Bi Bi O O O Na Na O O O Bi Bi O O O Na Ga O O O O P P O O O O Ga Ga O O O O P P O O O O Ga Ga O O O O P P O O O O Ga Ga O O O O P P O O O O Ga Ga O O O O P P O O O O Ga Ga O O O O P P O O O O Ga Ga O O O O P P O O O O Ga Ga O O O O P P O O O O Ga Ga O O O O P P O O O O Ga Ga O O O O P P O O O O Ga Ga O O O O P P O O O O Ga Ga O O O O P P O O O O Ga", "substrate_atoms": 120, "positions_from_the_learned_potential_A": [[-2.79, 4.83, 6.91], [-1.76, 2.98, 7.64], [-4.49, 1.81, 7.64], [-2.11, 0.04, 7.64], [-5.58, 3.22, 8.73], [-2.79, 1.61, 8.9], [-6.58, 1.85, 10.01], [-3.89, 3.04, 10.01], [-6.26, 4.78, 10.01], [-5.58, -0.0, 11.03], [-5.58, 3.22, 11.9], [-4.61, 1.36, 12.89], [-1.66, 0.16, 12.89], [-2.1, 3.31, 12.89], [-2.79, 1.61, 13.9], [-5.58, 0.0, 14.25], [-3.76, 0.25, 15.26], [-1.13, 1.45, 15.26], [-3.48, 3.13, 15.26], [-5.58, 3.22, 16.26], [-2.79, 1.61, 17.11], [-4.61, 4.58, 18.1], [-7.24, 3.38, 18.1], [-4.89, 1.7, 18.1], [-5.58, 0.0, 19.11], [-5.58, 3.22, 19.46], [-3.76, 3.47, 20.47], [-6.71, 4.67, 20.47], [-6.27, 1.52, 20.47], [-2.8, 1.61, 21.46], [-2.78, 4.86, 22.35], [-1.83, 2.88, 23.36], [-4.43, 1.74, 23.28], [-2.08, 0.05, 23.49], [-5.58, 3.24, 24.22], [-2.87, 1.6, 24.74], [-6.48, 1.86, 25.55], [-3.92, 3.18, 25.55], [-6.32, 4.7, 25.55], [-4.68, -1.37, 27.49], [-5.58, -0.0, 6.91], [-4.55, -1.85, 7.64], [-7.28, -3.02, 7.64], [-4.9, 4.87, 7.64], [-8.37, -1.61, 8.73], [-5.58, 6.44, 8.9], [-1.0, 1.85, 10.01], [-6.68, -1.8, 10.01], [-0.68, 4.78, 10.01], [-0.0, 9.66, 11.03], [-0.0, 3.22, 11.9], [-7.4, -3.47, 12.89], [-4.45, 5.0, 12.89], [-4.89, -1.52, 12.89], [-5.58, -3.22, 13.9], [-0.0, 0.0, 14.25], [-6.55, 5.08, 15.26], [-3.92, 6.28, 15.26], [-6.27, -1.7, 15.26], [-8.37, -1.61, 16.26], [-5.58, -3.22, 17.11], [-7.4, -0.25, 18.1], [-1.66, 3.38, 18.1], [-7.68, -3.13, 18.1], [-0.0, 0.0, 19.11], [0.0, 3.22, 19.46], [-6.55, -1.36, 20.47], [-1.13, 4.67, 20.47], [-0.69, 1.52, 20.47], [-5.58, 6.44, 21.41], [-5.57, -0.02, 22.31], [-4.64, -1.82, 23.46], [-7.28, -2.96, 23.34], [-4.92, 4.97, 23.22], [-0.07, 3.27, 24.35], [-5.64, 6.39, 24.64], [-0.98, 1.9, 25.77], [-6.91, -1.97, 25.94], [-0.76, 4.81, 25.58], [-5.0, 2.72, 27.62], [-0.0, 9.66, 6.91], [-7.34, 2.98, 7.64], [-1.7, 6.64, 7.64], [-7.69, 0.04, 7.64], [-2.79, 8.05, 8.73], [-8.37, 1.61, 8.9], [-3.79, 6.68, 10.01], [-1.1, 7.87, 10.01], [-3.47, -0.06, 10.01], [-2.79, 4.83, 11.03], [-2.79, 8.05, 11.9], [-1.82, 6.19, 12.89], [-7.24, 0.16, 12.89], [-7.68, 3.31, 12.89], [0.0, 6.44, 13.9], [-2.79, 4.83, 14.25], [-0.97, 5.08, 15.26], [-6.71, 1.45, 15.26], [-0.69, 7.96, 15.26], [-2.79, 8.05, 16.26], [-0.0, 6.44, 17.11], [-1.82, -0.25, 18.1], [-4.45, -1.45, 18.1], [-2.1, 6.53, 18.1], [-2.79, 4.83, 19.11], [-2.79, -1.61, 19.46], [-0.97, 8.31, 20.47], [-3.92, -0.16, 20.47], [-3.48, 6.35, 20.47], [-8.36, 1.62, 21.37], [-0.05, 0.02, 22.34], [-7.4, 2.94, 23.18], [-1.69, 6.71, 23.45], [-7.7, 0.04, 23.22], [-2.84, -1.6, 24.54], [-8.26, 1.59, 24.56], [-3.91, 6.72, 25.78], [-0.92, 7.76, 25.87], [-3.46, -0.07, 25.84], [-3.18, 5.03, 27.07], [-4.73, -1.77, 47.82], [-2.18, 0.83, 49.09], [-6.26, 3.03, 48.83], [-4.22, -0.02, 47.81], [-0.23, 7.48, 47.7], [-2.81, 0.65, 47.79], [-7.26, 3.23, 47.63], [-3.24, 6.99, 47.16], [-7.18, 4.7, 47.17], [-2.02, 0.05, 46.6], [-6.19, 2.52, 46.52], [-2.16, 8.03, 45.91], [-6.45, 5.64, 45.82], [-0.66, 7.44, 45.12], [-4.88, 5.02, 45.12], [-3.35, -1.61, 44.45], [-7.53, -4.06, 44.35], [-4.51, -0.73, 43.95], [-0.32, 1.68, 43.95], [-1.53, 0.81, 43.58], [-5.72, 3.23, 43.58], [-4.14, 0.12, 42.73], [-8.33, 2.54, 42.73], [-2.59, 0.81, 42.09], [-6.78, 3.23, 42.09], [-2.85, 7.32, 41.43], [-7.03, 4.9, 41.43], [-1.98, -0.14, 40.65], [-6.16, 2.28, 40.65], [-2.21, 8.06, 40.25], [-6.39, 5.65, 40.25], [-0.85, 7.45, 39.88], [-5.04, 5.03, 39.88], [-3.13, -1.71, 39.04], [-7.32, -4.13, 39.04], [-4.51, -0.72, 38.39], [-0.32, 1.7, 38.39], [-1.64, 0.64, 37.73], [-5.83, 3.06, 37.73], [-3.99, 0.29, 36.95], [-8.18, 2.7, 36.95], [-2.61, 0.82, 36.55], [-6.79, 3.24, 36.55], [-2.75, 7.14, 36.18], [-6.94, 4.72, 36.18], [-2.05, 0.07, 35.33], [-6.24, 2.49, 35.33], [-2.23, 8.05, 34.69], [-6.41, 5.64, 34.69], [-0.65, 7.44, 34.03], [-4.83, 5.02, 34.03], [-3.35, -1.67, 33.25], [-7.54, -4.08, 33.25], [-4.48, -0.69, 32.82], [-0.28, 1.72, 32.82], [-1.46, 0.83, 32.39], [-5.68, 3.25, 32.4], [-4.13, 0.26, 31.67], [-8.32, 2.58, 31.67], [-2.64, 1.03, 31.01], [-6.84, 3.36, 30.95], [-2.65, 7.46, 30.6], [-6.8, 5.08, 30.39], [-2.56, 0.03, 29.47], [-6.33, 2.36, 29.52], [-2.11, 8.24, 29.41], [-6.23, 5.66, 29.08], [-0.56, 8.23, 29.23], [-4.98, 5.03, 28.57], [-2.54, 7.52, 28.09], [-7.35, -4.1, 28.0], [-8.18, -2.7, 27.22], [-4.73, 3.06, 47.82], [-2.18, 5.66, 49.09], [-6.26, -1.8, 48.83], [-4.22, 4.81, 47.81], [-0.23, 2.65, 47.7], [-2.81, 5.48, 47.79], [-7.26, -1.61, 47.63], [-3.24, 2.16, 47.16], [-7.18, -0.13, 47.17], [-2.02, 4.88, 46.6], [-6.19, -2.31, 46.52], [-2.16, 3.2, 45.91], [-6.45, 0.81, 45.82], [-0.66, 2.6, 45.12], [-4.88, 0.19, 45.12], [-3.35, 3.22, 44.45], [-7.53, 0.77, 44.35], [-4.51, 4.1, 43.95], [-0.32, 6.51, 43.95], [-1.53, 5.64, 43.58], [-5.72, -1.6, 43.58], [-4.14, 4.95, 42.73], [-8.33, -2.29, 42.73], [-2.59, 5.64, 42.09], [-6.78, -1.6, 42.09], [-2.85, 2.48, 41.43], [-7.03, 0.07, 41.43], [-1.98, 4.7, 40.65], [-6.16, -2.55, 40.65], [-2.21, 3.23, 40.25], [-6.39, 0.82, 40.25], [-0.85, 2.62, 39.88], [-5.04, 0.2, 39.88], [-3.13, 3.12, 39.04], [-7.32, 0.71, 39.04], [-4.51, 4.11, 38.39], [-0.32, 6.53, 38.39], [-1.64, 5.47, 37.73], [-5.83, -1.77, 37.73], [-3.99, 5.12, 36.95], [-8.18, -2.13, 36.95], [-2.61, 5.65, 36.55], [-6.79, -1.6, 36.55], [-2.75, 2.3, 36.18], [-6.94, -0.11, 36.18], [-2.05, 4.91, 35.33], [-6.24, -2.34, 35.33], [-2.23, 3.22, 34.69], [-6.41, 0.8, 34.69], [-0.65, 2.6, 34.03], [-4.83, 0.19, 34.03], [-3.35, 3.16, 33.25], [-7.54, 0.75, 33.25], [-4.49, 4.12, 32.82], [-0.31, 6.52, 32.84], [-1.48, 5.61, 32.46], [-5.65, -1.55, 32.34], [-4.08, 4.99, 31.63], [-8.22, -2.24, 31.64], [-2.53, 5.65, 30.96], [-6.74, -1.56, 30.83], [-2.39, 2.72, 30.44], [-7.17, 0.11, 30.25], [-1.94, 4.87, 29.41], [-6.01, -2.47, 29.41], [-1.93, 3.34, 29.09], [-6.72, 0.93, 29.02], [-0.46, 2.95, 28.74], [-5.54, 0.39, 28.29], [-2.82, 2.99, 27.96], [-7.94, 1.09, 28.03], [-0.65, 7.29, 27.61]], "relaxed_positions_A": [[-2.79, 4.83, 6.91], [-1.76, 2.98, 7.64], [-4.49, 1.81, 7.64], [-2.11, 0.04, 7.64], [-5.58, 3.22, 8.73], [-2.79, 1.61, 8.9], [-6.58, 1.85, 10.01], [-3.89, 3.04, 10.01], [-6.26, 4.78, 10.01], [-5.58, -0.0, 11.03], [-5.58, 3.22, 11.9], [-4.61, 1.36, 12.89], [-1.66, 0.16, 12.89], [-2.1, 3.31, 12.89], [-2.79, 1.61, 13.9], [-5.58, 0.0, 14.25], [-3.76, 0.25, 15.26], [-1.13, 1.45, 15.26], [-3.48, 3.13, 15.26], [-5.58, 3.22, 16.26], [-2.79, 1.61, 17.11], [-4.61, 4.58, 18.1], [-7.24, 3.38, 18.1], [-4.89, 1.7, 18.1], [-5.58, 0.0, 19.11], [-5.58, 3.22, 19.46], [-3.76, 3.47, 20.47], [-6.71, 4.67, 20.47], [-6.27, 1.52, 20.47], [-2.8, 1.61, 21.49], [-2.76, 4.85, 22.38], [-1.82, 2.87, 23.37], [-4.42, 1.75, 23.29], [-2.08, 0.05, 23.52], [-5.57, 3.23, 24.22], [-2.86, 1.61, 24.77], [-6.48, 1.85, 25.54], [-3.92, 3.18, 25.55], [-6.34, 4.71, 25.53], [-4.68, -1.4, 27.54], [-5.58, -0.0, 6.91], [-4.55, -1.85, 7.64], [-7.28, -3.02, 7.64], [-4.9, 4.87, 7.64], [-8.37, -1.61, 8.73], [-5.58, 6.44, 8.9], [-1.0, 1.85, 10.01], [-6.68, -1.8, 10.01], [-0.68, 4.78, 10.01], [-0.0, 9.66, 11.03], [0.0, 3.22, 11.9], [-7.4, -3.47, 12.89], [-4.45, 5.0, 12.89], [-4.89, -1.52, 12.89], [-5.58, -3.22, 13.9], [0.0, 0.0, 14.25], [-6.55, 5.08, 15.26], [-3.92, 6.28, 15.26], [-6.27, -1.7, 15.26], [-8.37, -1.61, 16.26], [-5.58, -3.22, 17.11], [-7.4, -0.25, 18.1], [-1.66, 3.38, 18.1], [-7.68, -3.13, 18.1], [0.0, 0.0, 19.11], [0.0, 3.22, 19.46], [-6.55, -1.36, 20.47], [-1.13, 4.67, 20.47], [-0.69, 1.52, 20.47], [-5.57, 6.45, 21.44], [-5.56, -0.02, 22.33], [-4.63, -1.81, 23.48], [-7.26, -2.95, 23.34], [-4.92, 4.96, 23.22], [-0.06, 3.26, 24.36], [-5.63, 6.4, 24.65], [-0.97, 1.87, 25.78], [-6.92, -1.99, 25.95], [-0.77, 4.8, 25.57], [-4.96, 2.73, 27.67], [-0.0, 9.66, 6.91], [-7.34, 2.98, 7.64], [-1.7, 6.64, 7.64], [-7.69, 0.04, 7.64], [-2.79, 8.05, 8.73], [-8.37, 1.61, 8.9], [-3.79, 6.68, 10.01], [-1.1, 7.87, 10.01], [-3.47, -0.06, 10.01], [-2.79, 4.83, 11.03], [-2.79, 8.05, 11.9], [-1.82, 6.19, 12.89], [-7.24, 0.16, 12.89], [-7.68, 3.31, 12.89], [0.0, 6.44, 13.9], [-2.79, 4.83, 14.25], [-0.97, 5.08, 15.26], [-6.71, 1.45, 15.26], [-0.69, 7.96, 15.26], [-2.79, 8.05, 16.26], [0.0, 6.44, 17.11], [-1.82, -0.25, 18.1], [-4.45, -1.45, 18.1], [-2.1, 6.53, 18.1], [-2.79, 4.83, 19.11], [-2.79, -1.61, 19.46], [-0.97, 8.31, 20.47], [-3.92, -0.16, 20.47], [-3.48, 6.35, 20.47], [-8.36, 1.62, 21.39], [-0.04, 0.03, 22.37], [-7.4, 2.94, 23.18], [-1.7, 6.71, 23.46], [-7.71, 0.03, 23.23], [-2.82, -1.6, 24.57], [-8.27, 1.59, 24.57], [-3.91, 6.73, 25.8], [-0.91, 7.76, 25.87], [-3.45, -0.07, 25.86], [-3.18, 5.11, 27.18], [-4.73, -1.78, 47.79], [-2.18, 0.82, 49.06], [-6.26, 3.03, 48.8], [-4.22, -0.03, 47.78], [-0.23, 7.47, 47.67], [-2.81, 0.64, 47.76], [-7.26, 3.22, 47.59], [-3.23, 6.98, 47.13], [-7.18, 4.69, 47.14], [-2.02, 0.04, 46.57], [-6.19, 2.51, 46.49], [-2.16, 8.03, 45.88], [-6.45, 5.63, 45.78], [-0.66, 7.43, 45.09], [-4.88, 5.02, 45.09], [-3.35, -1.62, 44.42], [-7.53, -4.07, 44.32], [-4.5, -0.74, 43.92], [-0.32, 1.67, 43.92], [-1.53, 0.8, 43.55], [-5.72, 3.22, 43.55], [-4.14, 0.11, 42.7], [-8.33, 2.53, 42.7], [-2.59, 0.8, 42.06], [-6.78, 3.22, 42.06], [-2.85, 7.31, 41.4], [-7.03, 4.89, 41.4], [-1.98, -0.14, 40.62], [-6.16, 2.27, 40.62], [-2.21, 8.06, 40.22], [-6.39, 5.64, 40.22], [-0.85, 7.44, 39.85], [-5.03, 5.03, 39.85], [-3.13, -1.72, 39.0], [-7.32, -4.13, 39.0], [-4.51, -0.72, 38.36], [-0.32, 1.69, 38.36], [-1.64, 0.63, 37.7], [-5.83, 3.05, 37.7], [-3.99, 0.28, 36.92], [-8.18, 2.7, 36.92], [-2.61, 0.81, 36.52], [-6.79, 3.23, 36.52], [-2.75, 7.13, 36.15], [-6.94, 4.71, 36.15], [-2.05, 0.07, 35.3], [-6.23, 2.48, 35.3], [-2.23, 8.04, 34.66], [-6.41, 5.63, 34.66], [-0.65, 7.43, 34.0], [-4.83, 5.01, 34.0], [-3.35, -1.68, 33.22], [-7.54, -4.09, 33.22], [-4.49, -0.71, 32.8], [-0.28, 1.71, 32.8], [-1.46, 0.81, 32.36], [-5.68, 3.23, 32.38], [-4.16, 0.23, 31.64], [-8.33, 2.55, 31.63], [-2.66, 1.02, 31.01], [-6.85, 3.34, 30.96], [-2.67, 7.46, 30.58], [-6.82, 5.06, 30.38], [-2.59, 0.02, 29.44], [-6.35, 2.35, 29.5], [-2.12, 8.24, 29.39], [-6.25, 5.65, 29.07], [-0.57, 8.26, 29.23], [-4.99, 5.03, 28.55], [-2.52, 7.51, 28.07], [-7.37, -4.12, 27.98], [-8.2, -2.7, 27.25], [-4.73, 3.05, 47.79], [-2.18, 5.65, 49.06], [-6.26, -1.8, 48.8], [-4.22, 4.8, 47.78], [-0.23, 2.64, 47.67], [-2.81, 5.47, 47.76], [-7.26, -1.61, 47.59], [-3.23, 2.15, 47.13], [-7.18, -0.14, 47.14], [-2.02, 4.87, 46.57], [-6.19, -2.32, 46.49], [-2.16, 3.19, 45.88], [-6.45, 0.8, 45.78], [-0.66, 2.6, 45.09], [-4.88, 0.19, 45.09], [-3.35, 3.21, 44.42], [-7.53, 0.76, 44.32], [-4.5, 4.09, 43.92], [-0.32, 6.51, 43.92], [-1.53, 5.64, 43.55], [-5.72, -1.61, 43.55], [-4.14, 4.95, 42.7], [-8.33, -2.3, 42.7], [-2.59, 5.64, 42.06], [-6.78, -1.61, 42.06], [-2.85, 2.48, 41.4], [-7.03, 0.06, 41.4], [-1.98, 4.69, 40.62], [-6.16, -2.56, 40.62], [-2.21, 3.22, 40.22], [-6.39, 0.81, 40.22], [-0.85, 2.61, 39.85], [-5.03, 0.19, 39.85], [-3.13, 3.11, 39.0], [-7.32, 0.7, 39.0], [-4.51, 4.11, 38.36], [-0.32, 6.52, 38.36], [-1.64, 5.47, 37.7], [-5.83, -1.78, 37.7], [-3.99, 5.11, 36.92], [-8.18, -2.14, 36.92], [-2.61, 5.64, 36.52], [-6.79, -1.6, 36.52], [-2.75, 2.3, 36.15], [-6.94, -0.12, 36.15], [-2.05, 4.9, 35.3], [-6.23, -2.35, 35.3], [-2.23, 3.21, 34.66], [-6.41, 0.8, 34.66], [-0.65, 2.6, 34.0], [-4.83, 0.18, 34.0], [-3.35, 3.16, 33.22], [-7.54, 0.74, 33.22], [-4.5, 4.11, 32.8], [-0.32, 6.5, 32.83], [-1.49, 5.59, 32.44], [-5.66, -1.59, 32.32], [-4.11, 4.97, 31.59], [-8.25, -2.26, 31.61], [-2.55, 5.65, 30.97], [-6.75, -1.56, 30.83], [-2.44, 2.7, 30.4], [-7.17, 0.1, 30.21], [-1.95, 4.87, 29.42], [-6.03, -2.49, 29.39], [-1.93, 3.34, 29.09], [-6.72, 0.93, 28.99], [-0.45, 2.96, 28.76], [-5.55, 0.41, 28.24], [-2.78, 3.01, 27.91], [-7.94, 1.08, 28.0], [-0.63, 7.31, 27.63]], "largest_force_eV_per_A": 0.04}, "notes_on_the_results": {"warnings": ["Alone, the slab of GaPO₄ carries a field, by which its bare levels were moved 0.15 eV.", "GaPO₄'s bare levels, and so the dipole, are those of its partly filled plane, and may be far from a real surface's. So may the line-up, where the crystals hardly bond.", "The joined cell has rearranged, moving an atom of Na in NaBiO₃ by 4.1 Å, and another search could end elsewhere.", "Alone, the slab of GaPO₄ has rearranged, moving an atom of Ga by 2.3 Å. Its bare levels are that slab's, and the work is measured against it."]}, "run_times": ["structure search with the learned potential PET-MAD and D3 (264 atoms): 1,368 s on 16 vCPUs (AMD EPYC).", "r²SCAN+rVV10 potentials and edges of a bulk crystal in our DFT code, 2 runs (10 to 18 atoms): 9 to 11 s each on 16 vCPUs (AMD EPYC).", "HSE06 band edges of a bulk crystal in our DFT code, 2 runs (10 to 18 atoms): 9 to 16 s each on 16 vCPUs (AMD EPYC).", "r²SCAN+rVV10 relaxation of a slab in our DFT code, 3 runs (120 to 264 atoms): 259 to 666 s each on 16 vCPUs (AMD EPYC, Intel Xeon).", "r²SCAN+rVV10 single point of a slab in our DFT code (264 atoms): 510 s on 60 vCPUs (Intel Xeon).", "r²SCAN+rVV10 single point of a slab in our DFT code, 2 runs (120 to 144 atoms): 170 to 238 s each on 16 vCPUs (AMD EPYC, Intel Xeon)."]}